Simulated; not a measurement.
{"series": "Two layers of GaSe, parallel", "what_changes": "the vertical field", "about": "These values are gathered from the members' own records, and the series may have further members that aren't given here. A pair of members is compared in the methods that have both. The methods disagree on it if two put it in opposite orders, each by more than any stated margin, and it's otherwise too close to tell if one is within that margin. Signs are counted likewise. A percentage is null where the mean size is within the margin. Agreement between methods doesn't show that they're right.", "quantities": [{"quantity": "the gap in the first hollow (AbbA BccB), in eV", "methods_and_checks": ["Plane-wave PAW DFT in VASP, for free-standing layers with static nuclei, each in its method's own structure. Any values in HSE06 or the RPA are instead single points on the r²SCAN+rVV10 structures. Each layer's type of structure is assumed, and it may never have been made in that form. A stacking's letters are its planes' sites from the bottom, with capitals for the anions and a space between layers. A step is the electrostatic potential in the vacuum above less that below. The response to a field wasn't checked against measurements. The atoms are held."], "members": [{"member": "−2 V/nm", "r²SCAN+rVV10": 1.982, "LDA": 1.546, "HSE06": 2.391}, {"member": "−1 V/nm", "r²SCAN+rVV10": 2.031, "LDA": 1.569}, {"member": "−0.4 V/nm", "r²SCAN+rVV10": 2.046, "LDA": 1.575}, {"member": "0 V/nm", "r²SCAN+rVV10": 2.048, "LDA": 1.576, "HSE06": 2.464}, {"member": "+0.4 V/nm", "r²SCAN+rVV10": 2.044, "LDA": 1.573}, {"member": "+1 V/nm", "r²SCAN+rVV10": 2.027, "LDA": 1.564}, {"member": "+2 V/nm", "r²SCAN+rVV10": 1.973, "LDA": 1.536, "HSE06": 2.383}], "agreement": {"margin": 0.003, "all methods": {"on_each_member's_sign": {"agree": 7, "disagree": 0}, "on_each_pair's_order": {"agree": 18, "disagree": 0, "too_close_to_tell": 3}}, "LDA against r²SCAN+rVV10": {"on_each_member's_sign": {"agree": 7, "disagree": 0}, "on_each_pair's_order": {"agree": 18, "disagree": 0, "too_close_to_tell": 3}, "mean_difference": -0.459, "mean_absolute_difference_as_percent_of_the_mean_size": 22.7, "mean_absolute_difference_in_changes_between_members_as_percent_of_their_mean_size": 50.0}, "HSE06 against r²SCAN+rVV10": {"on_each_member's_sign": {"agree": 3, "disagree": 0}, "on_each_pair's_order": {"agree": 3, "disagree": 0}, "mean_difference": 0.412, "mean_absolute_difference_as_percent_of_the_mean_size": 20.6, "mean_absolute_difference_in_changes_between_members_as_percent_of_their_mean_size": 9.3}}}, {"quantity": "the energy of the bridge over the first hollow (AbbA BccB), in meV per cell"}]}